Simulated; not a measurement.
{"series": "Pairs of Ti on a site of Hf with a defect on a site of Hf in polar Hf0.5Zr0.5O2 with its cations ordered, at the charge -2", "what_changes": "the partner", "about": "These values are gathered from the members' own records, and the series may have further members that aren't given here. A pair of members is compared in the methods that have both. The methods disagree on it if two put it in opposite orders, each by more than any stated margin, and it's otherwise too close to tell if one is within that margin. Signs are counted likewise. A percentage is null where the mean size is within the margin. Agreement between methods doesn't show that they're right.", "quantities": [{"quantity": "the relaxation volume with the Fermi level tied to the valence band's edge, in Å³", "methods_and_checks": ["Plane-wave PAW DFT, from supercells' stresses, with each method on its own lattice. Against measurements, and as a share of their mean size, HSE06 missed the volumes of 12 dopants in Si, Ge, GaAs and diamond by 20% on average, the pressure shifts of 16 levels in Si, Ge, GaAs and InP by 19%, and the traceless dipoles of 6 defects in Si and diamond by 26%, with every clear sign right. Most of those levels' shifts are largely the band's own. No other host was checked, and so no oxide or nitride."], "members": [{"member": "Al on a site of Hf", "HSE06": -0.3, "DD-r²SCAN": -0.4, "r²SCAN": -0.2}, {"member": "Ga on a site of Hf", "note": "In the search this pair lay above its separated parts at every Fermi level, so it isn't bound, and would last only while they can't move.", "HSE06": 0.5, "DD-r²SCAN": 0.1, "r²SCAN": 0.4}, {"member": "La on a site of Hf", "note": "In the search this pair lay above its separated parts at every Fermi level, so it isn't bound, and would last only while they can't move.", "HSE06": 14.3, "DD-r²SCAN": 14.6, "r²SCAN": 14.7}, {"member": "Mg on a site of Hf", "HSE06": -0.5, "DD-r²SCAN": -0.9, "r²SCAN": -0.9}, {"member": "Sr on a site of Hf", "HSE06": 12.1, "DD-r²SCAN": 11.8, "r²SCAN": 12.0}], "agreement": {"margin": 0.7, "all methods": {"on_each_member's_sign": {"agree": 2, "disagree": 0, "too_close_to_tell": 3}, "on_each_pair's_order": {"agree": 8, "disagree": 0, "too_close_to_tell": 2}}, "DD-r²SCAN against HSE06": {"on_each_member's_sign": {"agree": 2, "disagree": 0, "too_close_to_tell": 3}, "on_each_pair's_order": {"agree": 8, "disagree": 0, "too_close_to_tell": 2}, "mean_difference": -0.18, "mean_absolute_difference_as_percent_of_the_mean_size": 5.4, "mean_absolute_difference_in_changes_between_members_as_percent_of_their_mean_size": 4.0}, "r²SCAN against HSE06": {"on_each_member's_sign": {"agree": 2, "disagree": 0, "too_close_to_tell": 3}, "on_each_pair's_order": {"agree": 8, "disagree": 0, "too_close_to_tell": 2}, "mean_difference": -0.02, "mean_absolute_difference_as_percent_of_the_mean_size": 4.0, "mean_absolute_difference_in_changes_between_members_as_percent_of_their_mean_size": 4.3}}}]}